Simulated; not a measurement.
{"formula": "Fr2ZnFe(CN)6", "space_group": "Fm-3m", "property": "Bader charges", "method": {"name": "r²SCAN, with Bader's analysis of the density", "program": "our DFT code", "known_error": "In our tests on over 100 crystals, our DFT code's and VASP's mean charges of an element differed by 0.01 e in the median, and by about 0.3 e at most, in perchlorates, where our DFT code's match a calculation with all the electrons."}, "notes": ["A Bader charge is not an oxidation state: in a salt it's usually smaller, and in an alloy it also counts how the atoms share the space.", "Our own script averages the atoms' charges, and gives any maximum of the density on a bond between two like atoms of a non-metal or metalloid to those atoms.", "The values leave out spin–orbit coupling.", "The remaining notes are on the crystal's structure and ground state.", "Nearly all the compounds of Fr from which the hull is built are copies of like elements' compounds, so a missing competing phase is likelier than usual.", "The gap in r²SCAN is typically 20 to 30% too narrow, by our tests."], "values": {"mean_charges_e": {"Fr": 0.92, "Zn": 1.44, "Fe": 1.04, "C": 0.81, "N": -1.53}, "mean_basin_volumes_Å3": {"Fr": 42.5, "Zn": 8.8, "Fe": 7.8, "C": 10.0, "N": 19.5}}, "structure": {"cell": {"a": 10.373}, "sites": [["Fr", "8c", 0.25, 0.25, 0.25], ["Zn", "4a", 0, 0, 0], ["Fe", "4b", 0.5, 0.5, 0.5], ["C", "24e", 0.3185, 0, 0], ["N", "24e", 0.2059, 0, 0]], "relaxed_in": "r²SCAN", "starting_structure": "a guess, made by putting other elements into another crystal's structure, with its cell estimated from like compounds, by learned potentials and a fit to DFT's volumes"}, "ground_state": {"method": "r²SCAN", "program": "our DFT code", "energy_above_hull_meV_per_atom": 0, "magnetic_order": "none"}, "run_times": {"this_property": ["Our DFT code, r²SCAN single point with Bader charges (16 atoms, 5×5×5 k-mesh): 32 s on 4 vCPUs (Intel Xeon)."]}}